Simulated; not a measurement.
{"material": "amorphous Si₈₀Mg₂₀ oxynitride with 37% N", "family": "silicate, aluminate and oxynitride glasses", "design": {"Al": 0, "Mg": 20, "Sr": 0, "La": 0, "Y": 0, "Sc": 0, "Ta": 0, "Ti": 0, "nitrogen": 37}, "nominal_atomic_percent": {"Si": 31.76, "Mg": 7.94, "O": 37.99, "N": 22.31}, "method": "One small cell of this glass, which a learned potential quenched from the melt. r²SCAN in the DFT code relaxed the atoms without spin, in a cell whose volume the potential had set, and HSE06 was run on the result. A gap lies between a cell's highest filled and lowest empty levels at Γ, so tail and defect states count. The formation energy is from the elements' crystals and O₂ and N₂ molecules, with no correction. The quench is many orders of magnitude faster than any real melt's, and the glass has no hydrogen or pores, so a deposited film may be denser or lighter. This composition may crystallise, unmix or lose nitrogen when it is really melted.", "check_against_measurements": "None of these values has been checked against measurements.", "atoms_in_the_cell": {"Mg": 7, "N": 18, "O": 30, "Si": 25}, "shows_crystalline_order": false, "formation_energy_ev_per_atom": -2.118, "r2scan_gap_ev": 2.958, "hse06_gap_ev": 3.868, "relaxation": {"converged": true, "steps": 6, "energy_change_ev": -0.109, "largest_force_left_ev_per_angstrom": 0.026}, "structure_from_the_learned_potential": {"cubic_cell_side_angstrom": 9.971, "positions_angstrom": {"Mg": [[7.683, 8.064, 2.152], [5.641, 7.453, 4.954], [6.388, 5.117, 9.345], [9.41, 1.347, 7.04], [5.732, 0.861, 4.113], [9.013, 6.541, 7.074], [4.209, 9.533, 6.634]], "N": [[0.594, 0.179, 8.295], [7.39, 9.375, 7.78], [0.379, 4.972, 6.953], [8.711, 6.378, 1.306], [2.634, 1.283, 9.91], [3.098, 9.094, 2.364], [1.08, 4.114, 2.702], [3.641, 6.072, 2.571], [1.422, 6.79, 1.814], [4.815, 1.018, 0.939], [0.073, 1.873, 0.925], [3.672, 0.747, 4.82], [7.363, 1.388, 9.832], [2.329, 1.747, 2.688], [1.637, 5.792, 4.719], [0.032, 2.705, 8.6], [3.33, 8.073, 5.177], [9.487, 1.8, 3.614]], "O": [[3.058, 6.361, 7.172], [6.761, 0.288, 2.549], [5.116, 0.848, 8.183], [7.68, 7.453, 5.858], [3.604, 7.408, 0.154], [5.684, 5.274, 4.299], [7.419, 6.693, 8.63], [1.797, 3.011, 5.243], [5.192, 7.979, 8.048], [1.198, 9.707, 4.43], [8.775, 0.033, 5.512], [6.031, 7.357, 3.018], [7.541, 1.98, 7.2], [8.038, 3.88, 2.691], [2.481, 3.808, 8.105], [4.59, 5.576, 8.71], [6.073, 9.413, 5.454], [7.979, 3.99, 0.142], [0.7, 5.117, 9.698], [6.621, 8.807, 0.317], [2.825, 8.599, 8.134], [4.228, 3.179, 4.094], [6.205, 5.234, 1.515], [4.719, 3.159, 9.042], [9.053, 8.964, 3.071], [9.199, 4.006, 4.997], [0.866, 7.749, 6.719], [6.748, 2.807, 4.626], [4.891, 3.974, 6.538], [0.465, 7.629, 9.33]], "Si": [[0.798, 4.399, 5.406], [9.623, 0.097, 4.011], [1.905, 5.535, 2.968], [6.425, 0.42, 1.002], [6.843, 1.002, 8.204], [2.995, 7.454, 1.665], [2.196, 6.988, 5.879], [0.284, 6.478, 0.579], [3.795, 7.17, 8.49], [4.03, 4.219, 7.953], [0.977, 1.392, 9.416], [1.162, 8.591, 8.172], [5.413, 3.806, 4.986], [2.79, 9.349, 4.156], [0.875, 4.224, 8.337], [7.905, 4.96, 1.528], [7.548, 9.044, 6.101], [8.746, 2.502, 9.912], [8.369, 3.048, 4.022], [5.313, 5.932, 2.763], [3.178, 0.71, 1.57], [6.707, 8.139, 8.738], [2.906, 2.192, 4.287], [4.258, 1.631, 9.417], [0.757, 2.492, 2.42]]}}, "structure_relaxed_by_dft": {"cubic_cell_side_angstrom": 9.971, "positions_angstrom": {"Mg": [[7.713, 8.076, 2.162], [5.662, 7.462, 4.967], [6.375, 5.138, 9.403], [9.421, 1.371, 7.019], [5.735, 0.835, 4.087], [9.025, 6.534, 7.045], [4.196, 9.537, 6.63]], "N": [[0.596, 0.189, 8.277], [7.407, 9.37, 7.785], [0.381, 4.975, 6.948], [8.711, 6.382, 1.289], [2.637, 1.26, 9.906], [3.101, 9.09, 2.365], [1.058, 4.111, 2.699], [3.651, 6.095, 2.593], [1.439, 6.779, 1.798], [4.821, 1.034, 0.963], [0.076, 1.866, 0.931], [3.678, 0.745, 4.805], [7.377, 1.377, 9.826], [2.321, 1.738, 2.694], [1.634, 5.783, 4.717], [0.022, 2.701, 8.602], [3.325, 8.068, 5.182], [9.473, 1.782, 3.617]], "O": [[3.052, 6.341, 7.178], [6.78, 0.245, 2.532], [5.131, 0.848, 8.194], [7.676, 7.458, 5.865], [3.596, 7.398, 0.143], [5.681, 5.281, 4.311], [7.391, 6.683, 8.624], [1.772, 2.985, 5.254], [5.185, 7.976, 8.016], [1.207, 9.723, 4.443], [8.783, 0.031, 5.522], [6.054, 7.371, 3.035], [7.541, 1.998, 7.195], [8.021, 3.87, 2.693], [2.477, 3.804, 8.108], [4.598, 5.581, 8.713], [6.089, 9.415, 5.442], [7.979, 3.983, 0.156], [0.682, 5.121, 9.681], [6.592, 8.803, 0.303], [2.825, 8.607, 8.127], [4.198, 3.2, 4.107], [6.218, 5.248, 1.53], [4.71, 3.166, 9.042], [9.104, 8.932, 3.075], [9.177, 4.019, 5.001], [0.861, 7.754, 6.72], [6.733, 2.802, 4.633], [4.88, 3.991, 6.535], [0.485, 7.648, 9.341]], "Si": [[0.789, 4.399, 5.39], [9.629, 0.081, 4.017], [1.895, 5.523, 2.955], [6.428, 0.42, 0.998], [6.863, 1.0, 8.201], [3.003, 7.45, 1.662], [2.187, 6.977, 5.878], [0.293, 6.486, 0.573], [3.784, 7.181, 8.48], [4.021, 4.233, 7.958], [0.976, 1.388, 9.413], [1.166, 8.596, 8.168], [5.4, 3.812, 4.982], [2.784, 9.348, 4.154], [0.864, 4.228, 8.333], [7.924, 4.965, 1.54], [7.554, 9.048, 6.1], [8.753, 2.502, 9.922], [8.371, 3.038, 4.024], [5.321, 5.958, 2.773], [3.175, 0.704, 1.574], [6.695, 8.137, 8.728], [2.893, 2.187, 4.286], [4.262, 1.632, 9.434], [0.758, 2.495, 2.418]]}}, "run_times": ["a learned potential's quench at 7 K/ps in LAMMPS, 4 melts to a run, 4 runs (403 atoms): 4,484 to 4,550 s each on 4 vCPUs (AMD EPYC).", "a learned potential's quench of 6 small cells in LAMMPS (81 atoms): 314 s on 4 vCPUs (AMD EPYC).", "r²SCAN relaxation, 6 runs (80 to 81 atoms): 15 to 28 s each on 16 vCPUs (AMD EPYC, Intel Xeon).", "r²SCAN single point, 6 runs (80 to 81 atoms): 6 to 10 s each on 16 vCPUs (AMD EPYC, Intel Xeon).", "HSE06 single point, 6 runs (80 to 81 atoms): 12 to 23 s each on 16 vCPUs (AMD EPYC, Intel Xeon)."]}